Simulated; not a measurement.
{"formula": "TiFe4Si3", "space_group": "P4/mmm", "property": "effective masses", "method": {"name": "r²SCAN without spin–orbit coupling or phonons, as the bare bands' conductivity masses, averaged over each edge's carriers at 300 K", "program": "The DFT code and BoltzTraP2 26.3.1", "known_error": "We have no test on the edges of a gap that may lie between d levels, whose masses depend strongly on the functional."}, "notes": ["A carrier's mass is the harmonic mean over directions.", "The distance to the next band is the least at one k-point, among the states within 0.1 eV of the edge.", "The remaining notes are on the crystal's structure and ground state.", "In an intermetallic compound, boride, carbide or silicide of a transition metal, the gap in r²SCAN can be too wide as well as too narrow."], "caution": "Some of these results are doubtful; see the notes after them.", "values": {"electron_mass_mₑ": 2.8, "electron_masses_by_direction_mₑ": {"in the ab plane": 2.7, "along c": 3.2}, "electron_density_of_states_mass_mₑ": 9.1, "effective_density_of_conduction_states_at_300_K_per_cm3": 6.9e+20, "conduction_bottom_at": "Γ", "distance_to_the_next_conduction_band_eV": 0.0, "hole_mass_mₑ": 0.27, "hole_masses_by_direction_mₑ": {"in the ab plane": 0.2, "along c": 0.86}, "hole_density_of_states_mass_mₑ": 0.57, "effective_density_of_valence_states_at_300_K_per_cm3": 1.1e+19, "valence_top_at": "Z", "distance_to_the_next_valence_band_eV": 0.0}, "structure": {"cell": {"a": 3.924, "c": 5.552}, "sites": [["Ti", "1a", 0, 0, 0], ["Fe", "4i", 0, 0.5, 0.2594], ["Si", "1b", 0, 0, 0.5], ["Si", "1c", 0.5, 0.5, 0], ["Si", "1d", 0.5, 0.5, 0.5]], "relaxed_in": "r²SCAN", "starting_structure": "a guess, made by putting other elements into another crystal's structure, and relaxing or resizing it with learned potentials"}, "ground_state": {"method": "r²SCAN", "program": "dft", "energy_above_hull_meV_per_atom": 0, "magnetic_order": "none"}, "notes_on_the_results": {"notes": ["Two bands meet at the valence top.", "HSE06 puts the conduction bottom at Z, so the electrons' masses may differ from these.", "The gap of these bands, 0.17 eV, is well under HSE06's with spin–orbit coupling, 1.09, but HSE06 can overstate the gaps of such compounds, so either may be the nearer."]}, "run_times": {"this_property": ["r²SCAN single point with band energies, 7 runs (8 atoms, 256 k-points): from 9 s (bands at 1 k-point) to 21 s (bands at 320 k-points) on 4 vCPUs (AMD EPYC), summing to 97 s.", "BoltzTraP2, band interpolation and Boltzmann transport (8 atoms, 7 bands, 807 irreducible k-points): 46 s on 4 vCPUs (Intel Xeon).", "Together these used 9.5 vCPU-minutes."]}}